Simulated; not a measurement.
{"property": "nucleation of a metal on a surface: a small cluster, flat against heaped", "metal": "Nb", "atoms": 6, "substrate": "β-Si₃N₄(10-10) with 4.5 NH₂ and 4.5 NH per nm²", "series": ["Nb clusters on β-Si₃N₄(10-10) with 4.5 NH₂ and 4.5 NH per nm², by the number of atoms", "Clusters of 6 atoms on β-Si₃N₄(10-10) with 4.5 NH₂ and 4.5 NH per nm², by the metal", "Clusters of 6 Nb atoms, by the substrate"], "slab": "The slab was cut from the bulk crystal, with six planes of Si. Its lowest layers are held at the bulk's places, and their cut bonds are capped with H. Its top was annealed with the learned potential PET-MAD-S 1.6, and r²SCAN+rVV10 then chose among several forms. Its cell has 120 atoms.", "method": "Plane-wave PAW DFT, with a dipole correction, a 2×2 k-mesh and 0.03 eV of Gaussian smearing, from which the energies are extrapolated to none. r²SCAN+rVV10 (cutoff 510 eV) chose the structures. PBEsol (510 eV) and rev-vdW-DF2 (510 eV) relaxed those again wherever they give a value, with no wider search. All are on r²SCAN+rVV10's lattice. HSE06+D3(BJ) (510 eV) gives single points on r²SCAN+rVV10's structures. In the DFT code each final energy had a search for lower electronic states with collinear spins, which doesn't try every magnetic order. There is no spin–orbit, zero-point or thermal term, and no vibrations were calculated. The free atom is in each method's lowest state, which needn't be the real atom's.", "search": "The learned potentials PET-MAD-S v1.6.0 and PET-OMat-S v1.0.0 (with D3) and a third one relaxed 530 random, grown and altered starts, and any that split or came within 4.3 Å of its periodic image was dropped. r²SCAN+rVV10 at 450 eV on a 1×1 k-mesh shifted off Γ began to relax 21 of their low structures, and went on with 7, of which 3 had the full settings. A potential also chose some of the relaxations' steps, but every structure here ends on DFT's own forces (at most 0.06 eV/Å, or 0.08 in the other relaxed methods).", "definitions": "A cluster is heaped if an atom sits on top of others, or stands over 1.2 Å above one and clearly further from the slab, so an upright one counts. Any other is called flat, and can be tilted, puckered or even three-dimensional. Either may be a saddle. One under which a bond of the slab has parted counts apart, as reacted. Reactions, alloying and defects weren't searched for. But for their difference, the energies are of the lower of flat and heaped, and a positive binding is a gain.", "known_errors": "This method missed our own marks against measurements. In r²SCAN+rVV10, dimers' binding on metals had a median error of 47% (0.09 eV; always guessing the measured median gives 34%), too strong in 6 of 14, with the right sign in 10 of 11 changes over 0.1 eV. Lone atoms' binding, nearly all on metals, had a median error of 26% (0.53 eV; always guessing the measured median gives 15%), too strong in 21 of 26, with the right sign in 48 of 62 changes over 0.1 eV. Whether the flat cluster of six is the lower gave the observed wetting in 50 of 59 pairs, and wrongly said 'wets' in 9 and 'does not wet' in 0, while guessing that metals alone are wetted gets 50. No nitride, silica or passivated face was among these. A search of twice the effort from another seed, on 25 random pairs of this sort, ended over 0.1 eV lower for 8 of 129 structures and as much higher for 1 (by at most 1.2 eV, or 11% of that one's binding against free atoms). It found 6 forms that the first hadn't, and missed 3. With a denser mesh (and a metal one layer thicker) or a wider sheet, the binding per atom of 12 clusters of four against free atoms moved by at most 0.09 eV (2%). Heaped less flat moved by at most 0.11 eV (10% of its mean size), but for one case whose new search missed the lowest heap, by 2.0 eV.", "doubts": ["Some of these results are doubtful; see the notes after them."], "note": "Its flat form's atoms differ in height by 1.5 Å, so that form isn't a level layer.", "energies_eV": {"heaped less flat, for the whole cluster (positive if flat is lower)": {"r²SCAN+rVV10": -2.01, "PBEsol": -1.91, "rev-vdW-DF2": -1.94, "HSE06+D3(BJ)": -1.97}, "binding per atom, against lone adatoms": {"r²SCAN+rVV10": 2.61, "PBEsol": 3.41, "rev-vdW-DF2": 3.22, "HSE06+D3(BJ)": 2.52}, "binding of the last atom, against a lone adatom": {"r²SCAN+rVV10": 3.6, "rev-vdW-DF2": 4.26}, "energy per atom over the bulk metal": {"r²SCAN+rVV10": 2.41, "PBEsol": 2.41, "rev-vdW-DF2": 2.3}, "binding per atom, against free atoms": {"r²SCAN+rVV10": 4.35, "PBEsol": 5.3, "rev-vdW-DF2": 5.04, "HSE06+D3(BJ)": 4.33}, "binding against two clusters, of 4 and 2 atoms": {"r²SCAN+rVV10": 4.87, "PBEsol": 5.21, "rev-vdW-DF2": 4.9, "HSE06+D3(BJ)": 4.62}, "binding against two clusters, of 3 and 3 atoms": {"r²SCAN+rVV10": 4.63, "PBEsol": 4.59, "rev-vdW-DF2": 4.56}}, "agreement_on_the_sign": {"heaped less flat, for the whole cluster (positive if flat is lower)": "all 4 methods agree", "binding per atom, against lone adatoms": "all 4 methods agree"}, "reacted_over_the_lowest_intact_in_r²SCAN+rVV10_eV": -1.32, "structures_in_r²SCAN+rVV10": {"surface_cell_ang": [[11.56, 0.0], [-1.57, 11.45]], "flat": {"shape": "three-dimensional", "raised_atoms": 0, "distances_between_neighbours_ang": [2.23, 2.26, 2.45, 2.47, 2.51, 2.53, 2.54, 2.71, 2.72], "each_atom's_nearest_in_the_slab_ang": ["H 2.44, N 2.60, H 2.61", "H 2.07, N 2.28", "N 2.39, H 2.66", "N 2.41, H 2.65", "N 2.33", "N 2.35"], "heights_over_the_clean_slab's_highest_atom_but_H_ang": [0.3, -0.08, 1.37, 1.36, 1.41, 1.44], "largest_move_of_a_slab_atom_but_H_ang": 0.26, "bader_charge_e": 0.47, "atoms'_Hirshfeld_moments_muB": [0.4, 0.0, -0.2, -0.1, 0.1, -0.2], "moment_of_the_cell_muB": 0.0, "highest_filled_and_lowest_empty_level_on_the_mesh_from_the_vacuum_eV": [-3.6, -2.87], "binding_within_the_cluster_lifted_off_and_frozen_eV": 19.62, "binding_of_that_frozen_cluster_to_the_slab_eV": 4.46, "distance_to_its_periodic_image_ang": 7.5, "atoms_from_its_middle_ang": ["Nb -1.48 1.26 -0.66", "Nb 0.34 -0.34 -1.05", "Nb 0.71 1.93 0.40", "Nb 2.31 0.38 0.40", "Nb -0.05 -2.32 0.44", "Nb -1.83 -0.91 0.47"], "nearest_slab_atoms_ang": ["H -0.57 0.40 -2.76", "N 0.17 -0.13 -3.31", "N -1.05 -3.95 -0.89", "N -3.35 -2.08 -0.89", "N 1.66 3.70 -0.89", "N 3.88 1.68 -0.88", "N -1.99 1.74 -3.17", "H -2.73 2.30 -2.71", "H 3.62 2.54 -0.41", "H 0.93 4.37 -0.63", "H -1.98 -4.06 -0.49", "H -4.25 -1.60 -0.69", "H -0.55 -4.82 -0.67", "H 2.21 -2.08 -2.23", "H 4.80 1.43 -0.53", "H -3.52 -3.05 -0.60", "H 2.52 4.10 -0.49", "H 5.15 -0.67 -0.55", "Si 1.30 1.04 -3.89", "H -1.04 4.60 -0.58"]}, "heaped": {"shape": "three-dimensional", "raised_atoms": 3, "distances_between_neighbours_ang": [2.31, 2.34, 2.4, 2.46, 2.5, 2.64, 2.64, 2.82, 2.82, 2.84, 2.85, 2.85], "each_atom's_nearest_in_the_slab_ang": ["H 3.26", "H 4.55", "N 2.40, H 2.75", "N 2.39, H 2.64", "H 2.95, H 3.38", "H 2.22, N 2.34, N 2.68"], "heights_over_the_clean_slab's_highest_atom_but_H_ang": [2.18, 3.22, 0.7, 0.84, 1.68, -0.21], "largest_move_of_a_slab_atom_but_H_ang": 0.36, "bader_charge_e": 0.38, "atoms'_Hirshfeld_moments_muB": [0.1, -0.1, -0.1, -0.1, 0.1, 0.2], "moment_of_the_cell_muB": 0.0, "highest_filled_and_lowest_empty_level_on_the_mesh_from_the_vacuum_eV": [-3.24, -2.61], "binding_within_the_cluster_lifted_off_and_frozen_eV": 21.57, "binding_of_that_frozen_cluster_to_the_slab_eV": 4.52, "distance_to_its_periodic_image_ang": 9.0, "atoms_from_its_middle_ang": ["Nb 1.27 -1.06 0.78", "Nb -0.23 0.36 1.81", "Nb 0.64 1.29 -0.70", "Nb -1.21 -0.87 -0.56", "Nb -1.66 1.40 0.28", "Nb 1.20 -1.12 -1.61"], "nearest_slab_atoms_ang": ["H -0.28 -0.08 -2.90", "N 0.31 -0.49 -3.68", "N -3.03 -2.20 -1.36", "N 1.75 3.30 -1.37", "N 2.48 -2.38 -3.60", "H -2.75 -3.12 -1.01", "H 3.34 0.74 -0.97", "H 2.66 3.17 -0.94", "H 1.22 4.06 -0.96", "H 3.00 -2.94 -2.92", "H -3.92 -1.90 -0.97", "H -1.95 1.31 -2.66", "H -0.58 -3.75 -0.84", "N 2.98 0.38 -3.80", "N 0.79 2.28 -3.78", "Si 1.36 0.74 -4.30", "H -1.03 4.48 -0.99", "N 3.95 1.45 -1.39"]}, "reacted": {"shape": "three-dimensional", "distances_between_neighbours_ang": [2.41, 2.47, 2.48, 2.55, 2.63, 2.64, 2.76, 2.79, 2.84, 2.91, 3.43, 3.49], "each_atom's_nearest_in_the_slab_ang": ["N 2.34, H 2.49", "N 2.38, H 2.55", "N 2.11", "N 2.38, Si 2.54", "N 2.21, N 2.31", "N 2.23"], "heights_over_the_clean_slab's_highest_atom_but_H_ang": [-0.17, -0.15, 0.48, 0.91, 1.14, 2.21], "slab_bonds_parted": {"N–Si": 2}, "largest_move_of_a_slab_atom_but_H_ang": 3.67, "bader_charge_e": 2.54, "atoms'_Hirshfeld_moments_muB": [-0.3, 0.4, 0.3, 0.1, 0.4, 0.7], "moment_of_the_cell_muB": 2.0, "highest_filled_and_lowest_empty_level_on_the_mesh_from_the_vacuum_eV": [-2.9, -2.24], "distance_to_its_periodic_image_ang": 7.8, "atoms_from_its_middle_ang": ["Nb 0.12 -1.82 -0.91", "Nb -1.75 -0.20 -0.89", "Nb 1.19 1.44 -0.26", "Nb 2.08 -0.92 0.17", "Nb -1.32 1.85 0.41", "Nb -0.32 -0.34 1.47"], "nearest_slab_atoms_ang": ["N 2.57 3.01 0.02", "N -1.36 1.31 2.55", "N -2.41 3.57 -0.71", "N 0.78 -1.44 -3.12", "N -1.43 0.48 -3.14", "N 4.01 -2.04 -0.68", "H -2.00 -2.46 -2.05", "Si 1.88 -0.24 -2.27", "Si -0.37 1.68 -2.31", "N 1.29 1.34 -2.87", "H -1.82 4.36 -0.45", "H 2.21 3.87 0.42", "H 3.43 2.79 0.52", "H 4.75 -1.39 -0.41", "H -2.26 1.07 2.96", "H -0.86 1.90 3.20", "H -3.34 3.81 -0.34", "Si -0.85 -1.08 -3.64", "N -1.90 -2.30 -3.06", "H 4.32 -2.94 -0.31", "N -4.08 -0.37 -2.93", "H 2.99 3.33 -1.97", "N 0.32 -4.19 -2.93", "Si 1.37 -3.00 -3.61", "Si -3.05 0.85 -3.62", "H -4.74 0.08 -2.29", "H 0.85 -4.77 -2.28"]}}, "states_in_HSE06+D3(BJ)": {"flat": {"moment_of_the_cell_muB": 0.0, "highest_filled_and_lowest_empty_level_on_the_mesh_from_the_vacuum_eV": [-3.59, -2.51]}, "heaped": {"moment_of_the_cell_muB": 0.0, "highest_filled_and_lowest_empty_level_on_the_mesh_from_the_vacuum_eV": [-3.33, -2.34]}, "clean slab": {"band_edges_from_the_vacuum_on_a_2x2_mesh_through_Gamma_eV": [-5.44, -0.76]}, "D3's_part_of_heaped_less_flat_which_can_jump_with_coordination_eV": 0.38}, "lone_adatom": {"binding_against_the_free_atom_eV": {"r²SCAN+rVV10": 1.74, "PBEsol": 1.88, "rev-vdW-DF2": 1.82, "HSE06+D3(BJ)": 1.81}, "in_r²SCAN+rVV10": {"each_atom's_nearest_in_the_slab_ang": ["N 2.31, N 2.34"], "heights_over_the_clean_slab's_highest_atom_but_H_ang": [0.62], "largest_move_of_a_slab_atom_but_H_ang": 0.21, "bader_charge_e": 0.13, "atoms'_Hirshfeld_moments_muB": [4.1], "moment_of_the_cell_muB": 5.0, "highest_filled_and_lowest_empty_level_on_the_mesh_from_the_vacuum_eV": [-2.43, -1.79]}}, "free_atom's_unpaired_electrons": {"r²SCAN+rVV10": 5.0, "PBEsol": 5.0, "rev-vdW-DF2": 5.0, "HSE06+D3(BJ)": 5.0}, "bulk_metal_cohesive_energy_eV": {"r²SCAN+rVV10": 6.76, "PBEsol": 7.7, "rev-vdW-DF2": 7.34}, "clean_slab_in_r²SCAN+rVV10": {"band_edges_from_the_vacuum_on_a_2x2_mesh_through_Gamma_eV": [-4.8, -0.71]}, "other_runs": "Those of the lone adatom, the clean slab and the other references are in this pair's record of two atoms, and each smaller cluster's in its own.", "notes_on_the_results": {"doubts": ["Under the flat cluster, a slab atom over 4.5 Å away moved by 1.0 Å, so its energy may include a change of the surface itself.", "With 1, 2, 3, 4, 5 and 6 Nb a reacted structure lies lower in r²SCAN+rVV10, so the intact ones that the energies use are only metastable.", "The program questioned the state or energy of the free atom in PBEsol (fractionally_occupied_shell) and the free atom in rev-vdW-DF2 (fractionally_occupied_shell)."]}, "run_times": ["relaxations with a learned potential, and not DFT, 5 runs (126 atoms): 1 to 75 s each on one shared H100.", "search for a cluster's structures on the learned potential PET-MAD-S v1.6.0 (126 atoms): 1,810 s on 8 vCPUs (AMD EPYC).", "search for a cluster's structures on the learned potential PET-OMat-S v1.0.0 (126 atoms): 1,459 s on 8 vCPUs (AMD EPYC).", "r²SCAN+rVV10 points of a first look at a cluster, in the DFT code, 9 runs (126 atoms): 15 to 21 s each on one H100.", "r²SCAN+rVV10 points of a first look at a cluster (first steps chosen on PET-MAD-S v1.6.0, corrected to them), in the DFT code, 7 runs (126 atoms): 27 to 40 s each on one H100.", "r²SCAN+rVV10 points of a first look at a cluster (first steps chosen on PET-OMat-S v1.0.0, corrected to them), in the DFT code, 5 runs (126 atoms): 21 to 27 s each on one H100.", "r²SCAN+rVV10 points that relax a cluster (first steps chosen on PET-MAD-S v1.6.0, corrected to them), in the DFT code, 3 runs (126 atoms): 33 to 44 s each on one H100.", "r²SCAN+rVV10 points that relax a cluster (first steps chosen on PET-OMat-S v1.0.0, corrected to them), in the DFT code, 2 runs (126 atoms): 35 to 67 s each on one H100.", "r²SCAN+rVV10 points that relax a cluster, in the DFT code, 2 runs (126 atoms): 35 to 37 s each on one H100.", "r²SCAN+rVV10 points that relax a cluster, with the search for lower states (first steps chosen on PET-MAD-S v1.6.0, corrected to them), in the DFT code, 2 runs (126 atoms): 48 to 89 s each on one H100.", "r²SCAN+rVV10 points that relax a cluster, with the search for lower states, in the DFT code (126 atoms): 87 s on one H100.", "PBEsol points that relax a cluster, with the search for lower states (first steps chosen on PET-MAD-S v1.6.0, corrected to them), in the DFT code (126 atoms): 57 s on one H100.", "rev-vdW-DF2 points that relax a cluster, with the search for lower states (first steps chosen on PET-MAD-S v1.6.0, corrected to them), in the DFT code (126 atoms): 45 s on one H100.", "HSE06+D3(BJ) single point of a cluster on its slab, with the search for lower states, in the DFT code, 2 runs (126 atoms): 100 to 141 s each on one H100.", "r²SCAN+rVV10 single points of a cluster lifted off its slab, with the search for lower states, in the DFT code, 2 runs (6 atoms): 11 to 20 s each on one H100.", "PBEsol points that relax a cluster, with the search for lower states, in the DFT code (126 atoms): 44 s on one H100.", "rev-vdW-DF2 points that relax a cluster, with the search for lower states, in the DFT code (126 atoms): 38 s on one H100."]}